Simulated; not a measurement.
{"material": "Fddd RuAl₂(101) on I4₁/amd TiO₂(101)", "family": "junctions of semiconductors and insulators", "design": {"substrate": "TiO2 I4_1/amd", "film": "RuAl2", "fit": 1}, "method": "One abrupt interface between two stoichiometric slabs in vacuum, at 0 K, with the film strained to the substrate. Indices are on the axes of each space group's standard setting. Each crystal was relaxed beforehand in r²SCAN+rVV10 in VASP. The learned potential PET-MAD ranked its faces and endings, and with D3 chose the arrangement, and but for magnetic metals and some other magnets set the film's thinning and inner displacements and each slab's far face, which DFT holds as they are. r²SCAN+rVV10 in our DFT code (PAW, 480 eV, dipole correction) relaxed up to 6 Å on each side of the interface, and the same atoms of each slab alone, for up to three pairs of endings. The values are those of the pair with the highest work of separation less the cost of its two cuts, which is the potential's less what the bare slabs gain in DFT. Band edges are those of the unstrained bulk crystals in HSE06, plus any spin–orbit shift from r²SCAN in VASP, lined up by the atoms' potentials in each slab's middle, and followed to the interface along any field there.", "check_against_measurements": {"summary": "The valence offsets were compared with published measurements on 103 pairs, whatever face was measured, and the conduction offsets on 40, many of them derived from measured gaps. They were 0.91 and 0.93 eV off (root mean square). Half of the valence offsets were within 0.38 eV, but 19 missed by over 1 eV, and the worst by 3.9 eV. Sorted afterwards, those with a face that is said to be made neutral by a partly filled plane, or with a warning of a field, did no better than predicting no change, and those with a gap of over 6 eV were about 1.2 eV off. The work and the dipole are unchecked. About a fifth of the library was added after this comparison: most of its magnets, ordered alloys and semimetals, every crystal of over 24 atoms, and those with Pr, Nd or a noble gas.", "properties": {"valence offset": {"bar": "missed, with a mean error in a change of 0.92 eV, against a bar of 0.35 and 1.76 for predicting no change", "least_change_taken_as_resolved": "0.95 eV"}, "conduction offset": {"bar": "missed, with a mean error in a change of 0.70 eV, against a bar of 0.35 and 1.42 for predicting no change", "least_change_taken_as_resolved": "0.95 eV"}}}, "known_limit": "Our DFT code often warns that a k-mesh, which is shifted off Γ, lacks the crystal's symmetry. For 107 bulk crystals with that warning, the HSE06 gaps were within 0.1 eV of VASP's. Its effect on the slabs is untested.", "warnings": ["Nothing tests how far the two crystals would react in time, or whether this interface could be grown. Other faces, endings or oxygen contents can give very different values."], "caution": "Some of these results are doubtful; see the notes after them.", "substrate": {"formula": "TiO2", "space_group": "I4_1/amd", "lattice_lengths_A": [3.785, 3.785, 9.516], "face": "(101)", "cells_in_the_ending": 1, "outer_planes_before_relaxing": "O, TiO at 0.8 Å, TiO at 1.5 Å, O at 2.3 Å", "on_the_relaxed_bare_face": "each element's outermost atom lies at a depth of 0.0 Å for O and 0.8 Å for Ti", "hse06_gap_eV": 3.59, "r2scan_rvv10_gap_without_spin_orbit_coupling_eV": 2.48, "spin_orbit_coupling_included": false, "bare_ionisation_energy_eV": 8.53, "bare_electron_affinity_eV": 4.94}, "film": {"formula": "RuAl2", "space_group": "Fddd", "lattice_lengths_A": [4.699, 7.963, 8.772], "face": "(101)", "cells_in_the_ending": 1, "outer_planes_before_relaxing": "Ru₂Al₄, Ru₂Al₄ at 2.1 Å", "on_the_relaxed_bare_face": "each element's outermost atom lies at a depth of 0.0 Å for Al and 0.4 Å for Ru", "note": "The lattice lengths are the unstrained crystal's, and the bare levels the strained film's.", "hse06_gap_eV": 0.59, "r2scan_rvv10_gap_without_spin_orbit_coupling_eV": 0.18, "spin_orbit_coupling_included": true, "bare_ionisation_energy_eV": 4.64, "bare_electron_affinity_eV": 4.04}, "fit": "2 cells of RuAl₂(101) on 4 of TiO₂(101), with [010] along [010], in 77.5 Å² and 276 atoms; the film is strained by +2.9% and −4.9% in the plane and +0.2% along its normal", "values": {"valence_offset_eV": 3.42, "conduction_offset_eV": 0.42, "work_of_separation_J_per_m2": 1.3, "shortest_distance_across_A": 1.81, "interface_dipole_eV": -0.48, "alignment": "staggered (type II), with the lower conduction edge in TiO₂ and the higher valence edge in RuAl₂"}, "standard_errors": {"valence_offset_eV": 0.2, "conduction_offset_eV": 0.2, "interface_dipole_eV": 0.2}, "definitions": {"valence_offset_eV": "The film's valence edge less the substrate's.", "conduction_offset_eV": "The film's conduction edge less the substrate's.", "work_of_separation_J_per_m2": "The energy to part the interface into two relaxed slabs, with the film still strained.", "shortest_distance_across_A": "The shortest distance between an atom of the substrate and one of the film.", "interface_dipole_eV": "How far joining raises the film's levels against the substrate's, from where a common vacuum level puts them.", "standard_errors": "Rough allowances for tied endings, a field in a slab, charge in r²SCAN's bands or a semimetal's gap on the k-mesh. They aren't statistical, and leave out the method's own error."}, "search": ["the learned potential PET-MAD, with D3's dispersion, relaxed 32 placings, and has a work of separation of 1.60 J/m² for this one", "TiO₂ ends, before relaxing and in one cell of its face, in O, TiO at 0.8 Å, TiO at 1.5 Å, O at 2.3 Å", "RuAl₂ ends, before relaxing and in one cell of its face, in Ru₂Al₄, Ru₂Al₄ at 2.1 Å"], "other_endings": [], "bonding": "shortest distance across 1.81 Å (Al–O, the film's atom first); contacts within 1.17 times their covalent radii and 0.7 Å of both atoms' shortest: Al–O 10.3 per nm² at 1.81–1.99 Å, Ru–O 2.6 per nm² at 2.24–2.29 Å, Ru–Ti 2.6 per nm² at 2.41–2.79 Å, Al–Ti 2.6 per nm² at 2.75–2.86 Å", "structure": {"cell_A": [[-7.571, 0.0, 0.0], [0.0, -10.242, 0.0], [0.0, 0.0, 56.0]], "symbols": "O Ti O O Ti O O Ti O O Ti O O Ti O O Ti O O Ti O O Ti O O Ti O O Ti O O Ti O O Ti O O Ti O O Ti O O Ti O O Ti O O Ti O O Ti O O Ti O O Ti O O Ti O O Ti O O Ti O O Ti O O Ti O O Ti O O Ti O O Ti O O Ti O O Ti O O Ti O O Ti O O Ti O O Ti O O Ti O O Ti O O Ti O O Ti O O Ti O O Ti O O Ti O O Ti O O Ti O O Ti O O Ti O O Ti O O Ti O O Ti O Ru Ru Al Al Al Al Ru Ru Al Al Al Al Ru Ru Al Al Al Al Ru Ru Al Al Al Al Ru Ru Al Al Al Al Ru Ru Al Al Al Al Ru Ru Al Al Al Al Ru Ru Al Al Al Al Ru Ru Al Al Al Al Ru Ru Al Al Al Al Ru Ru Al Al Al Al Ru Ru Al Al Al Al Ru Ru Al Al Al Al Ru Ru Al Al Al Al Ru Ru Al Al Al Al Ru Ru Al Al Al Al Ru Ru Al Al Al Al Ru Ru Al Al Al Al Ru Ru Al Al Al Al Ru Ru Al Al Al Al Ru Ru Al Al Al Al Ru Ru Al Al Al Al", "substrate_atoms": 144, "positions_from_the_learned_potential_A": [[-5.68, -4.17, 6.77], [-5.68, -2.56, 7.62], [-3.79, -2.06, 7.4], [-5.68, -0.61, 8.17], [-3.79, -0.23, 8.19], [-5.68, -3.5, 9.13], [-3.79, -0.62, 10.23], [-5.67, -3.98, 11.03], [-3.79, -3.58, 11.15], [-5.68, -2.1, 11.71], [-3.79, -1.74, 11.86], [-5.68, -5.01, 12.59], [-3.79, -2.07, 13.76], [-3.79, -0.22, 14.49], [-3.79, -4.98, 14.64], [-5.68, -3.5, 15.23], [-3.79, -3.13, 15.37], [-3.79, -1.29, 16.11], [-3.79, -3.47, 17.28], [-3.79, -1.62, 18.01], [-5.68, -1.26, 18.16], [-5.68, -4.9, 18.74], [-3.79, -4.53, 18.89], [-3.79, -2.69, 19.62], [-3.79, -4.87, 20.79], [-3.79, -3.02, 21.53], [-5.67, -2.69, 21.75], [-3.8, -1.19, 22.33], [-5.68, -0.78, 22.36], [-3.71, -4.14, 23.12], [-5.87, -1.1, 24.4], [-3.79, -4.46, 24.94], [-5.7, -4.01, 24.96], [-3.77, -2.61, 25.55], [-5.61, -2.35, 25.79], [-4.94, -0.48, 26.82], [-1.9, -4.17, 6.77], [-1.9, -2.56, 7.62], [-0.0, -2.06, 7.4], [-1.9, -0.61, 8.17], [-0.01, -0.23, 8.19], [-1.89, -3.5, 9.13], [-0.0, -0.62, 10.23], [-1.89, -3.98, 11.03], [-7.57, -3.58, 11.15], [-1.89, -2.1, 11.71], [-0.0, -1.74, 11.86], [-1.89, -5.01, 12.59], [-0.0, -2.07, 13.76], [-0.0, -0.22, 14.49], [-0.0, -4.98, 14.64], [-1.89, -3.5, 15.23], [-0.0, -3.13, 15.37], [-0.0, -1.29, 16.11], [-0.0, -3.47, 17.28], [-0.0, -1.62, 18.01], [-1.89, -1.26, 18.16], [-1.89, -4.9, 18.74], [-0.0, -4.53, 18.89], [-0.0, -2.69, 19.62], [-0.0, -4.87, 20.79], [-0.0, -3.02, 21.53], [-1.89, -2.66, 21.69], [-7.55, -1.17, 22.2], [-1.88, -0.83, 22.39], [-0.07, -4.13, 23.16], [-1.74, -1.15, 24.28], [-0.06, -4.53, 25.01], [-1.92, -4.26, 25.32], [-7.57, -2.79, 26.12], [-1.97, -2.38, 26.24], [-2.0, -0.43, 26.62], [-3.79, -9.29, 6.77], [-3.79, -7.68, 7.62], [-1.89, -7.18, 7.4], [-3.79, -5.73, 8.17], [-1.9, -5.35, 8.19], [-3.79, -8.62, 9.13], [-1.89, -5.74, 10.23], [-3.78, -9.1, 11.03], [-1.89, -8.7, 11.15], [-3.79, -7.22, 11.71], [-1.89, -6.86, 11.86], [-3.79, -10.13, 12.59], [-1.89, -7.19, 13.76], [-1.89, -5.34, 14.49], [-1.89, -10.1, 14.64], [-3.79, -8.62, 15.23], [-1.89, -8.26, 15.37], [-1.89, -6.41, 16.11], [-1.89, -8.59, 17.28], [-1.89, -6.74, 18.01], [-3.79, -6.38, 18.16], [-3.79, -10.02, 18.74], [-1.89, -9.65, 18.89], [-1.89, -7.81, 19.62], [-1.89, -9.99, 20.79], [-1.89, -8.14, 21.53], [-3.79, -7.8, 21.7], [-1.9, -6.3, 22.24], [-3.79, -5.95, 22.33], [-1.85, -9.19, 23.13], [-3.77, -6.32, 24.35], [-1.8, -9.68, 24.94], [-3.75, -9.11, 25.04], [-1.91, -7.81, 26.12], [-3.75, -7.4, 25.88], [-4.26, -5.51, 26.75], [-0.0, -9.29, 6.77], [-0.0, -7.68, 7.62], [-5.68, -7.18, 7.4], [-0.0, -5.73, 8.17], [-5.69, -5.35, 8.19], [-0.0, -8.62, 9.13], [-5.68, -5.74, 10.23], [-7.57, -9.1, 11.03], [-5.68, -8.7, 11.15], [-0.0, -7.22, 11.71], [-5.68, -6.86, 11.86], [-0.0, -10.13, 12.59], [-5.68, -7.19, 13.76], [-5.68, -5.34, 14.49], [-5.68, -10.1, 14.64], [-0.0, -8.62, 15.23], [-5.68, -8.26, 15.37], [-5.68, -6.41, 16.11], [-5.68, -8.59, 17.28], [-5.68, -6.74, 18.01], [-0.0, -6.38, 18.16], [-0.0, -10.02, 18.74], [-5.68, -9.65, 18.89], [-5.68, -7.81, 19.62], [-5.68, -9.99, 20.79], [-5.68, -8.14, 21.53], [-7.56, -7.79, 21.69], [-5.68, -6.3, 22.29], [-0.02, -5.93, 22.35], [-5.66, -9.22, 23.18], [-0.1, -6.37, 24.32], [-5.6, -9.6, 25.05], [-7.5, -9.15, 25.22], [-5.6, -8.01, 26.45], [-0.08, -7.35, 25.95], [-7.02, -5.6, 26.56], [-2.44, -6.95, 48.86], [-0.59, -9.51, 48.86], [-7.55, -6.98, 49.23], [-3.05, -9.54, 49.22], [-4.86, -6.8, 49.05], [-5.74, -9.35, 49.05], [-6.23, -8.04, 46.9], [-4.37, -0.36, 46.9], [-3.73, -8.09, 47.02], [-6.87, -0.42, 47.02], [-1.16, -8.0, 46.96], [-1.88, -0.32, 46.96], [-2.47, -9.17, 44.86], [-0.57, -6.61, 44.86], [-7.54, -9.19, 44.91], [-3.06, -6.62, 44.9], [-4.97, -9.13, 44.89], [-5.63, -6.57, 44.89], [-6.26, -0.06, 42.82], [-4.35, -7.74, 42.81], [-3.77, -0.06, 42.82], [-6.83, -7.75, 42.82], [-1.19, -0.06, 42.82], [-1.85, -7.74, 42.82], [-2.47, -6.32, 40.74], [-0.57, -8.89, 40.74], [-7.56, -6.32, 40.74], [-3.05, -8.89, 40.74], [-4.98, -6.32, 40.74], [-5.63, -8.88, 40.74], [-6.26, -7.47, 38.67], [-4.35, -10.03, 38.66], [-3.77, -7.47, 38.67], [-6.83, -10.03, 38.67], [-1.19, -7.46, 38.67], [-1.85, -10.02, 38.67], [-2.47, -8.61, 36.59], [-0.57, -6.05, 36.59], [-7.56, -8.61, 36.59], [-3.05, -6.05, 36.59], [-4.98, -8.6, 36.59], [-5.63, -6.04, 36.59], [-6.26, -9.75, 34.52], [-4.35, -7.19, 34.51], [-3.77, -9.75, 34.52], [-6.83, -7.19, 34.52], [-1.19, -9.75, 34.52], [-1.85, -7.18, 34.52], [-2.46, -5.78, 32.48], [-0.57, -8.33, 32.46], [-7.53, -5.74, 32.43], [-3.07, -8.3, 32.41], [-4.96, -5.8, 32.42], [-5.64, -8.33, 32.42], [-6.23, -6.92, 30.3], [-4.42, -9.45, 30.33], [-3.75, -6.84, 30.26], [-6.89, -9.54, 30.47], [-1.22, -6.9, 30.45], [-1.94, -9.5, 30.33], [-2.5, -7.97, 28.34], [-0.74, -0.37, 28.5], [-0.07, -8.11, 28.58], [-3.32, -0.23, 27.88], [-4.97, -8.07, 28.29], [-5.96, -0.43, 28.32], [-2.44, -1.83, 48.86], [-0.59, -4.39, 48.86], [-7.55, -1.86, 49.23], [-3.05, -4.42, 49.22], [-4.86, -1.67, 49.05], [-5.74, -4.23, 49.05], [-6.23, -2.92, 46.9], [-4.37, -5.48, 46.9], [-3.73, -2.97, 47.02], [-6.87, -5.54, 47.02], [-1.16, -2.88, 46.96], [-1.88, -5.44, 46.96], [-2.47, -4.05, 44.86], [-0.57, -1.49, 44.86], [-7.54, -4.07, 44.91], [-3.06, -1.5, 44.9], [-4.97, -4.01, 44.89], [-5.63, -1.45, 44.89], [-6.26, -5.18, 42.82], [-4.35, -2.62, 42.81], [-3.77, -5.18, 42.82], [-6.83, -2.63, 42.82], [-1.19, -5.18, 42.82], [-1.85, -2.62, 42.82], [-2.47, -1.2, 40.74], [-0.57, -3.77, 40.74], [-7.56, -1.2, 40.74], [-3.05, -3.77, 40.74], [-4.98, -1.2, 40.74], [-5.63, -3.76, 40.74], [-6.26, -2.35, 38.67], [-4.35, -4.91, 38.66], [-3.77, -2.35, 38.67], [-6.83, -4.91, 38.67], [-1.19, -2.34, 38.67], [-1.85, -4.9, 38.67], [-2.47, -3.49, 36.59], [-0.57, -0.93, 36.59], [-7.56, -3.49, 36.59], [-3.05, -0.93, 36.59], [-4.98, -3.48, 36.59], [-5.63, -0.92, 36.59], [-6.26, -4.63, 34.52], [-4.35, -2.07, 34.51], [-3.77, -4.63, 34.52], [-6.83, -2.07, 34.52], [-1.19, -4.62, 34.52], [-1.85, -2.06, 34.52], [-2.48, -0.61, 32.47], [-0.56, -3.21, 32.49], [-7.57, -0.66, 32.51], [-3.06, -3.17, 32.4], [-4.98, -0.67, 32.44], [-5.63, -3.25, 32.44], [-6.23, -1.78, 30.44], [-4.34, -4.34, 30.41], [-3.7, -1.62, 30.29], [-6.82, -4.32, 30.26], [-1.14, -1.84, 30.45], [-1.83, -4.43, 30.44], [-2.4, -2.87, 28.55], [-0.59, -5.48, 28.51], [-7.48, -2.88, 28.06], [-3.01, -5.32, 28.12], [-4.85, -2.94, 28.45], [-5.76, -5.35, 27.91]], "relaxed_positions_A": [[-5.68, -4.17, 6.77], [-5.68, -2.56, 7.62], [-3.79, -2.06, 7.4], [-5.68, -0.61, 8.17], [-3.79, -0.23, 8.19], [-5.68, -3.5, 9.13], [-3.79, -0.62, 10.23], [-5.67, -3.98, 11.03], [-3.79, -3.58, 11.15], [-5.68, -2.1, 11.71], [-3.79, -1.74, 11.86], [-5.68, -5.01, 12.59], [-3.79, -2.07, 13.76], [-3.79, -0.22, 14.49], [-3.79, -4.98, 14.64], [-5.68, -3.5, 15.23], [-3.79, -3.13, 15.37], [-3.79, -1.29, 16.11], [-3.79, -3.47, 17.28], [-3.79, -1.62, 18.01], [-5.68, -1.26, 18.16], [-5.68, -4.9, 18.74], [-3.79, -4.53, 18.89], [-3.79, -2.69, 19.62], [-3.79, -4.87, 20.79], [-3.79, -3.02, 21.53], [-5.67, -2.67, 21.73], [-3.8, -1.19, 22.34], [-5.69, -0.8, 22.37], [-3.74, -4.11, 23.14], [-5.82, -1.11, 24.39], [-3.79, -4.47, 24.96], [-5.71, -4.01, 25.01], [-3.79, -2.62, 25.66], [-5.64, -2.34, 25.81], [-5.07, -0.48, 26.85], [-1.9, -4.17, 6.77], [-1.9, -2.56, 7.62], [-0.0, -2.06, 7.4], [-1.9, -0.61, 8.17], [-0.01, -0.23, 8.19], [-1.89, -3.5, 9.13], [-0.0, -0.62, 10.23], [-1.89, -3.98, 11.03], [-7.57, -3.58, 11.15], [-1.89, -2.1, 11.71], [0.0, -1.74, 11.86], [-1.89, -5.01, 12.59], [0.0, -2.07, 13.76], [0.0, -0.22, 14.49], [0.0, -4.98, 14.64], [-1.89, -3.5, 15.23], [0.0, -3.13, 15.37], [0.0, -1.29, 16.11], [0.0, -3.47, 17.28], [0.0, -1.62, 18.01], [-1.89, -1.26, 18.16], [-1.89, -4.9, 18.74], [0.0, -4.53, 18.89], [0.0, -2.69, 19.62], [0.0, -4.87, 20.79], [0.0, -3.02, 21.53], [-1.9, -2.65, 21.68], [-7.56, -1.18, 22.23], [-1.89, -0.84, 22.41], [-0.06, -4.11, 23.16], [-1.76, -1.14, 24.3], [-0.06, -4.53, 25.0], [-1.91, -4.22, 25.31], [-7.57, -2.74, 26.16], [-1.98, -2.35, 26.25], [-2.09, -0.4, 26.65], [-3.79, -9.29, 6.77], [-3.79, -7.68, 7.62], [-1.89, -7.18, 7.4], [-3.79, -5.73, 8.17], [-1.9, -5.35, 8.19], [-3.79, -8.62, 9.13], [-1.89, -5.74, 10.23], [-3.78, -9.1, 11.03], [-1.89, -8.7, 11.15], [-3.79, -7.22, 11.71], [-1.89, -6.86, 11.86], [-3.79, -10.13, 12.59], [-1.89, -7.19, 13.76], [-1.89, -5.34, 14.49], [-1.89, -10.1, 14.64], [-3.79, -8.62, 15.23], [-1.89, -8.26, 15.37], [-1.89, -6.41, 16.11], [-1.89, -8.59, 17.28], [-1.89, -6.74, 18.01], [-3.79, -6.38, 18.16], [-3.79, -10.02, 18.74], [-1.89, -9.65, 18.89], [-1.89, -7.81, 19.62], [-1.89, -9.99, 20.79], [-1.89, -8.14, 21.53], [-3.79, -7.79, 21.69], [-1.89, -6.3, 22.27], [-3.78, -5.95, 22.37], [-1.85, -9.18, 23.14], [-3.76, -6.3, 24.37], [-1.83, -9.65, 24.94], [-3.77, -9.13, 25.09], [-1.9, -7.78, 25.98], [-3.79, -7.39, 25.94], [-4.32, -5.5, 26.78], [-0.0, -9.29, 6.77], [-0.0, -7.68, 7.62], [-5.68, -7.18, 7.4], [-0.0, -5.73, 8.17], [-5.69, -5.35, 8.19], [-0.0, -8.62, 9.13], [-5.68, -5.74, 10.23], [-7.57, -9.1, 11.03], [-5.68, -8.7, 11.15], [0.0, -7.22, 11.71], [-5.68, -6.86, 11.86], [0.0, -10.13, 12.59], [-5.68, -7.19, 13.76], [-5.68, -5.34, 14.49], [-5.68, -10.1, 14.64], [0.0, -8.62, 15.23], [-5.68, -8.26, 15.37], [-5.68, -6.41, 16.11], [-5.68, -8.59, 17.28], [-5.68, -6.74, 18.01], [0.0, -6.38, 18.16], [0.0, -10.02, 18.74], [-5.68, -9.65, 18.89], [-5.68, -7.81, 19.62], [-5.68, -9.99, 20.79], [-5.68, -8.14, 21.53], [-7.56, -7.77, 21.67], [-5.67, -6.3, 22.29], [-0.01, -5.94, 22.37], [-5.69, -9.2, 23.18], [-0.02, -6.34, 24.32], [-5.61, -9.61, 25.03], [-7.5, -9.21, 25.29], [-5.59, -7.96, 26.43], [-0.09, -7.39, 25.93], [-7.11, -5.6, 26.59], [-2.51, -6.96, 48.92], [-0.66, -9.52, 48.92], [-7.62, -6.99, 49.29], [-3.12, -9.55, 49.29], [-4.93, -6.81, 49.11], [-5.81, -9.37, 49.11], [-6.3, -8.05, 46.96], [-4.44, -0.37, 46.97], [-3.8, -8.11, 47.08], [-6.94, -0.43, 47.08], [-1.22, -8.01, 47.02], [-1.94, -0.33, 47.02], [-2.53, -9.18, 44.92], [-0.64, -6.62, 44.92], [-7.61, -9.2, 44.97], [-3.13, -6.64, 44.96], [-5.04, -9.14, 44.96], [-5.7, -6.58, 44.95], [-6.32, -0.07, 42.88], [-4.42, -7.75, 42.88], [-3.84, -0.07, 42.88], [-6.9, -7.76, 42.88], [-1.26, -0.07, 42.88], [-1.91, -7.75, 42.88], [-2.54, -6.34, 40.8], [-0.63, -8.9, 40.8], [-7.63, -6.33, 40.8], [-3.12, -8.9, 40.8], [-5.04, -6.33, 40.8], [-5.7, -8.89, 40.8], [-6.32, -7.48, 38.73], [-4.42, -10.04, 38.73], [-3.84, -7.48, 38.73], [-6.9, -10.04, 38.73], [-1.26, -7.47, 38.73], [-1.91, -10.03, 38.73], [-2.54, -8.62, 36.65], [-0.63, -6.06, 36.65], [-7.63, -8.62, 36.65], [-3.12, -6.06, 36.65], [-5.04, -8.61, 36.65], [-5.7, -6.05, 36.65], [-6.32, -9.76, 34.58], [-4.42, -7.2, 34.58], [-3.84, -9.76, 34.58], [-6.9, -7.2, 34.58], [-1.26, -9.76, 34.58], [-1.91, -7.19, 34.58], [-2.53, -5.78, 32.54], [-0.63, -8.33, 32.52], [-7.59, -5.74, 32.49], [-3.13, -8.31, 32.48], [-5.01, -5.8, 32.48], [-5.71, -8.33, 32.48], [-6.3, -6.91, 30.32], [-4.5, -9.45, 30.35], [-3.83, -6.84, 30.32], [-6.97, -9.51, 30.52], [-1.27, -6.92, 30.51], [-2.02, -9.5, 30.38], [-2.6, -7.95, 28.4], [-0.82, -0.36, 28.51], [-0.17, -8.11, 28.58], [-3.41, -0.19, 27.91], [-5.06, -8.08, 28.32], [-6.04, -0.43, 28.38], [-2.51, -1.84, 48.92], [-0.66, -4.4, 48.92], [-7.62, -1.87, 49.29], [-3.12, -4.43, 49.29], [-4.93, -1.69, 49.11], [-5.81, -4.24, 49.11], [-6.3, -2.93, 46.96], [-4.44, -5.49, 46.97], [-3.8, -2.98, 47.08], [-6.94, -5.55, 47.08], [-1.22, -2.89, 47.02], [-1.94, -5.45, 47.02], [-2.53, -4.06, 44.92], [-0.64, -1.5, 44.92], [-7.61, -4.08, 44.97], [-3.13, -1.51, 44.96], [-5.04, -4.02, 44.96], [-5.7, -1.46, 44.95], [-6.32, -5.19, 42.88], [-4.42, -2.63, 42.88], [-3.84, -5.19, 42.88], [-6.9, -2.64, 42.88], [-1.26, -5.19, 42.88], [-1.91, -2.63, 42.88], [-2.54, -1.21, 40.8], [-0.63, -3.78, 40.8], [-7.63, -1.21, 40.8], [-3.12, -3.78, 40.8], [-5.04, -1.21, 40.8], [-5.7, -3.77, 40.8], [-6.32, -2.36, 38.73], [-4.42, -4.92, 38.73], [-3.84, -2.36, 38.73], [-6.9, -4.92, 38.73], [-1.26, -2.35, 38.73], [-1.91, -4.91, 38.73], [-2.54, -3.5, 36.65], [-0.63, -0.94, 36.65], [-7.63, -3.5, 36.65], [-3.12, -0.94, 36.65], [-5.04, -3.49, 36.65], [-5.7, -0.93, 36.65], [-6.32, -4.64, 34.58], [-4.42, -2.08, 34.58], [-3.84, -4.64, 34.58], [-6.9, -2.08, 34.58], [-1.26, -4.64, 34.58], [-1.91, -2.07, 34.58], [-2.55, -0.62, 32.5], [-0.63, -3.21, 32.52], [-7.63, -0.67, 32.56], [-3.14, -3.18, 32.46], [-5.04, -0.67, 32.49], [-5.71, -3.26, 32.5], [-6.3, -1.78, 30.47], [-4.41, -4.34, 30.47], [-3.77, -1.63, 30.32], [-6.89, -4.33, 30.3], [-1.21, -1.83, 30.48], [-1.92, -4.44, 30.49], [-2.46, -2.91, 28.55], [-0.71, -5.45, 28.55], [-7.57, -2.86, 28.11], [-3.12, -5.35, 28.2], [-4.96, -2.97, 28.52], [-5.86, -5.41, 27.94]], "largest_force_eV_per_A": 0.072}, "notes_on_the_results": {"warnings": ["The slab of TiO₂ carries a field, by which its levels are put 0.20 eV lower at the interface than in its middle. The values are less sure for that.", "Alone, the slab of RuAl₂ has states deep in its gap, as a face that isn't fully reconstructed does. Its bare levels, the dipole and the work may therefore be far from a real surface's, and so may the line-up where the crystals hardly bond.", "In r²SCAN's narrower gaps the two crystals' bands overlap, so charge that passes between them may make the offsets too small."]}, "run_times": ["structure search with the learned potential PET-MAD and D3 (276 atoms): 482 s on 16 vCPUs (Intel Xeon).", "r²SCAN+rVV10 potentials and edges of a bulk crystal in our DFT code, 2 runs (6 atoms): 6 to 7 s each on 16 vCPUs (AMD EPYC, Intel Xeon).", "HSE06 band edges of a bulk crystal in our DFT code, 2 runs (6 atoms): 8 to 12 s each on 16 vCPUs (AMD EPYC, Intel Xeon).", "r²SCAN+rVV10 relaxation of a slab in our DFT code, 3 runs (132 to 276 atoms): 132 to 1,109 s each on 16 vCPUs (AMD EPYC, Intel Xeon).", "r²SCAN+rVV10 single point of a slab in our DFT code, 3 runs (132 to 276 atoms): 55 to 547 s each on 16 vCPUs (AMD EPYC)."]}